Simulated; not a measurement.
{"subject": "Diffusion of O along the Σ3 (111)[1-10] symmetric tilt boundary of Ir (fcc)", "series": ["Solutes and the host's own atoms diffusing along the Σ3 (111)[1-10] symmetric tilt boundary of Ir (fcc), in which the moving element changes", "Diffusion of O along grain boundaries of Ir (fcc), in which the boundary changes", "Diffusion of O along the Σ3 (111)[1-10] symmetric tilt boundary of metals, in which the host changes"], "method": "Plane-wave PAW r²SCAN, at a cutoff of 570 eV, with no spin–orbit coupling, zero-point energy, tunnelling or entropy. The periodic cell has 144 sites and one defect, 9.4 Å from its images. Its size is fixed, as are the atoms at its second boundary, 13.3 Å away. The perfect crystal's cell has 108 sites, and meshes that are about as dense. A learned potential proposed the defect's forms and the hops between them, some of several atoms at once, within about 4.5 Å of the boundary. An optimiser of ours then relaxed on r²SCAN's forces the forms that might be lowest, and the forms and saddles of the lowest routes, aiming at 0.03 eV/Å, on 6 k-points and with a Gaussian smearing of 0.25 eV. Those runs had no spin. Hops in which atoms pass from site to site in a ring round the cell were left out. Each relaxed hop was traced from end to end, in steps that move no atom by more than about 1 Å, so a short one may have no points but its ends and its top. No frequencies were calculated. Each energy is a single point on 30 k-points, with a search for lower electronic states, extrapolated from a smearing of 0.15 eV. There the program solves a few k-points and interpolates to the rest, and the search's trials take a coarser mesh. The other methods are such single points on r²SCAN's deciding structures, on 30 k-points, scaled to their own volume of Ir: PBEsol (510 eV, lengths × 0.9959) and RPBE (510 eV, lengths × 1.011). Lengths, charges and moments are r²SCAN's. A route is a chain of hops that carries O on without end, at least partly along the named direction, and its migration barrier is its highest point over that defect's lowest form. Each activation energy counts from the lowest state in its own cell, so where the boundary binds the mover it can have a higher one than the crystal and still carry more. An activation energy adds the cost of forming that defect from the lowest state of O in the same cell, with the host's atoms taken from or given to the perfect crystal. O was made to travel only as an interstitial.", "known_errors": "In random cases without a gap, a second search, twice as hard and on another potential, changed the easiest direction's value by 0.03 eV on average (2% of the mean value), and by over 0.1 eV in 4 of 32, and the other direction's by 0.02 eV on average (1% of the mean value), and by over 0.1 eV in 3 of 32. In tests, mostly of metals' grain boundaries, a new search in a cell of about twice the area changed the easiest direction's value by 0.15 eV on average (8% of the mean value), and by over 0.1 eV in 7 of 12, and the other direction's by 0.13 eV on average (6% of the mean value), and by over 0.1 eV in 3 of 11. One ordered boundary or interface at 0 K isn't a real one, which is more disordered and has many routes.", "lab_check": "This sort missed its lab check, of activation energies in metals. Differences between guests in one metal were off by 0.41 eV, or 148% of their measured size. Differences between metals' self-diffusion were off by 0.50 eV, or 54% of their measured size. Most guests' measurements are of the triple product, which includes segregation, and were compared with the route's top over the guest in the perfect crystal. The median of three of our higher-energy boundaries stood for a polycrystal. Each was taken in its easiest direction, though a real polycrystal needs the harder ones too.", "clean_boundary": {"method": "r²SCAN", "crystal": "fcc", "sigma": 3, "disorientation_deg": 60.0, "excess_volume_A": 0.0, "work_of_separation_J_m2": 4.87, "roomiest_hole_radius_A": 1.93, "roomiest_hole_radius_in_the_bulk_A": 1.92, "repeat_in_coincidence_cells": 1, "found_by": "A search of 3,887 trials on interatomic potentials, ranked by the learned PET-MAD, varied the grains' slide, the boundary's number of atoms and its repeat, at the crystal's composition. r²SCAN relaxed the lowest candidates, and this is the lowest of those that ended soundly, or the simplest that ties with it."}, "in_the_perfect_crystal": [{"defect": "O on a site", "searched": {"PET-MAD": {"starts": 5, "forms": 1}, "r²SCAN": {"forms": 1}}, "forms": [{"form": "A", "O": {"neighbours_A": {"Ir": [1.98, 1.98, 1.98]}, "next_atom_beyond_those_A": 2.99, "Voronoi_volume_A3": 13.6, "from_the_nearest_Ir_site_A": 1.2, "Bader_charge_e": -0.85}, "over_the_lowest_form_eV": {"r²SCAN": 0.0}}], "lowest_form_over_the_lowest_state_of_O_here_eV": {"r²SCAN": 0.0, "PBEsol": 0.0, "RPBE": 0.0}}, {"defect": "O as an interstitial", "searched": {"PET-MAD": {"starts": 23, "forms": 2, "paths": 8}, "r²SCAN": {"forms": 2, "paths": 2}}, "forms": [{"form": "A", "O": {"neighbours_A": {"Ir": [1.94, 1.94, 1.94, 1.94]}, "next_atom_beyond_those_A": 3.19, "Voronoi_volume_A3": 10.7, "Bader_charge_e": -0.95}, "over_the_lowest_form_eV": {"r²SCAN": 0.0}}, {"form": "B", "O": {"neighbours_A": {"Ir": [1.91, 1.92, 2.1, 2.11, 2.46, 2.48]}, "next_atom_beyond_those_A": 2.92, "Voronoi_volume_A3": 9.6, "Bader_charge_e": -0.93}, "over_the_lowest_form_eV": {"r²SCAN": 2.51}}], "lowest_form_over_the_lowest_state_of_O_here_eV": {"r²SCAN": 0.3, "PBEsol": 0.3, "RPBE": 0.42}, "main_hops": [{"hop": 1, "between_forms": ["A", "B"], "atoms_that_move_A": [["O", 1.28]], "O_at_the_top": {"neighbours_A": {"Ir": [1.91, 1.91, 1.91]}, "next_atom_beyond_those_A": 2.51, "Voronoi_volume_A3": 9.9, "Bader_charge_e": -0.94}, "top_over_its_two_ends_eV": {"r²SCAN": [2.56, 0.05]}, "top_over_the_lowest_form_eV": {"r²SCAN": 2.56}}], "lowest_route_in_any_direction": {"hops_in_a_repeat": 2, "repeat_A": 2.72, "highest_hop": 1, "migration_barrier_eV": {"r²SCAN": 2.56, "PBEsol": 2.35, "RPBE": 2.21}}}], "at_the_boundary": [{"defect": "O on a site", "searched": {"PET-MAD": {"starts": 15, "forms": 5}, "r²SCAN": {"forms": 5}}, "forms": [{"form": "A", "O": {"height_A": 3.44, "neighbours_A": {"Ir": [1.98, 1.98, 1.98]}, "next_atom_beyond_those_A": 2.98, "Voronoi_volume_A3": 13.5, "from_the_nearest_Ir_site_A": 1.21, "Bader_charge_e": -0.85}, "over_the_lowest_form_eV": {"r²SCAN": 0.0}}, {"form": "B", "O": {"height_A": 2.62, "neighbours_A": {"Ir": [1.98, 1.98, 1.98]}, "next_atom_beyond_those_A": 2.97, "Voronoi_volume_A3": 13.5, "from_the_nearest_Ir_site_A": 1.19, "Bader_charge_e": -0.85}, "over_the_lowest_form_eV": {"r²SCAN": 0.08}}], "lowest_form_over_the_lowest_state_of_O_here_eV": {"r²SCAN": 0.0, "PBEsol": 0.0, "RPBE": 0.0}}, {"defect": "O as an interstitial", "searched": {"PET-MAD": {"starts": 48, "forms": 8, "paths": 85}, "r²SCAN": {"forms": 5, "paths": 1, "further_tops_looked_at": 5}}, "forms": [{"form": "A", "O": {"height_A": 1.65, "neighbours_A": {"Ir": [1.94, 1.94, 1.95, 1.95]}, "next_atom_beyond_those_A": 3.17, "Voronoi_volume_A3": 10.7, "Bader_charge_e": -0.95}, "over_the_lowest_form_eV": {"r²SCAN": 0.0}}, {"form": "B", "O": {"height_A": 3.84, "neighbours_A": {"Ir": [1.94, 1.95, 1.95, 1.95]}, "next_atom_beyond_those_A": 3.17, "Voronoi_volume_A3": 10.7, "Bader_charge_e": -0.95}, "over_the_lowest_form_eV": {"r²SCAN": 0.08}}, {"form": "C", "O": {"height_A": 2.79, "neighbours_A": {"Ir": [1.94, 1.94, 1.94, 1.95]}, "next_atom_beyond_those_A": 3.18, "Voronoi_volume_A3": 10.7, "Bader_charge_e": -0.95}, "over_the_lowest_form_eV": {"r²SCAN": 0.11}}, {"form": "D", "O": {"height_A": 0.59, "neighbours_A": {"Ir": [1.94, 1.94, 1.95, 1.95]}, "next_atom_beyond_those_A": 2.86, "Voronoi_volume_A3": 10.5, "Bader_charge_e": -0.94}, "over_the_lowest_form_eV": {"r²SCAN": 0.79}}, {"form": "E", "O": {"height_A": 0.46, "neighbours_A": {"Ir": [1.92, 1.92, 1.92]}, "next_atom_beyond_those_A": 2.49, "Voronoi_volume_A3": 10.2, "Bader_charge_e": -0.95}, "over_the_lowest_form_eV": {"r²SCAN": 1.63}}], "lowest_form_over_the_lowest_state_of_O_here_eV": {"r²SCAN": 0.36, "PBEsol": 0.34, "RPBE": 0.45}, "main_hops": [{"hop": 1, "between_forms": ["D", "E"], "atoms_that_move_A": [["O", 1.56]], "O_at_the_top": {"height_A": 0.76, "neighbours_A": {"Ir": [1.89, 1.89, 1.92]}, "next_atom_beyond_those_A": 2.55, "Voronoi_volume_A3": 10.3, "Bader_charge_e": -0.94}, "top_over_its_two_ends_eV": {"r²SCAN": [1.62, 0.78]}, "top_over_the_lowest_form_eV": {"r²SCAN": 2.41}}], "lowest_route_along_[1-10]": {"hops_in_a_repeat": 2, "repeat_A": {"[1-10]": 1.36, "[11-2]": 2.35}, "highest_hop": 1, "migration_barrier_eV": {"r²SCAN": 2.41, "PBEsol": 2.27, "RPBE": 2.11}}, "lowest_route_along_[11-2]": {"hops_in_a_repeat": 2, "repeat_A": {"[1-10]": 1.36, "[11-2]": 2.35}, "highest_hop": 1, "migration_barrier_eV": {"r²SCAN": 2.41, "PBEsol": 2.27, "RPBE": 2.11}}}], "result": {"in the perfect crystal": {"carried_in_r²SCAN_by": "O as an interstitial", "activation_energy_eV": {"r²SCAN": 2.86, "PBEsol": 2.65, "RPBE": 2.63}}, "along [1-10]": {"carried_in_r²SCAN_by": "O as an interstitial", "activation_energy_eV": {"r²SCAN": 2.77, "PBEsol": 2.6, "RPBE": 2.56}}, "along [11-2]": {"carried_in_r²SCAN_by": "O as an interstitial", "activation_energy_eV": {"r²SCAN": 2.77, "PBEsol": 2.6, "RPBE": 2.56}}, "segregation_energy_eV_negative_if_bound": {"r²SCAN": -0.19, "PBEsol": -0.16, "RPBE": -0.15}, "easiest_top_over_the_lowest_state_in_the_perfect_crystal_eV": {"r²SCAN": 2.58, "PBEsol": 2.44, "RPBE": 2.41}, "easiest_direction_less_the_perfect_crystal_eV": {"r²SCAN": -0.1, "PBEsol": -0.05, "RPBE": -0.07}, "agreement": "In r²SCAN and RPBE the activation energy is lower along the boundary. In PBEsol the difference is within 0.05 eV of zero. They span 0.05 eV, or 50% of the largest.", "with_the_segregation_energy_counted": {"about": "That difference plus the segregation energy is the change in the activation energy of the flux of O, while it's dilute and in equilibrium with the perfect crystal. A strongly bound one soon fills its sites, and then gains less.", "easiest_direction_less_the_perfect_crystal_eV": {"r²SCAN": -0.28, "PBEsol": -0.21, "RPBE": -0.22}, "agreement": "The methods agree on the sign. In r²SCAN, PBEsol and RPBE that flux has a lower activation energy along the boundary. They span 0.07 eV, or 25% of the largest."}, "log10_rates": {"about": "The common logarithm of (kT/h) exp(−E/kT), per second, with that activation energy as E. The prefactor is assumed, and entropies and correlation are left out, so it may be off by a few powers of ten.", "at_100_C": {"easiest direction": {"r²SCAN": -24.5, "PBEsol": -22.2, "RPBE": -21.7, "spread": 2.8}, "perfect crystal": {"r²SCAN": -25.7, "PBEsol": -22.9, "RPBE": -22.6, "spread": 3.1}}, "at_400_C": {"easiest direction": {"r²SCAN": -7.6, "PBEsol": -6.3, "RPBE": -6.0, "spread": 1.6}, "perfect crystal": {"r²SCAN": -8.3, "PBEsol": -6.7, "RPBE": -6.5, "spread": 1.8}}}}, "structures": {"of": "O as an interstitial, at the boundary, relaxed in r²SCAN", "cell_A": [[8.1564, -4.7091, 0.0], [8.1564, 4.7091, 0.0], [0.0, 0.0, 26.646]], "boundary_at_z_A": 13.32, "symbols": "Ir Ir Ir Ir Ir Ir Ir Ir Ir Ir Ir Ir Ir Ir Ir Ir Ir Ir Ir Ir Ir Ir Ir Ir Ir Ir Ir Ir Ir Ir Ir Ir Ir Ir Ir Ir Ir Ir Ir Ir Ir Ir Ir Ir Ir Ir Ir Ir Ir Ir Ir Ir Ir Ir Ir Ir Ir Ir Ir Ir Ir Ir Ir Ir Ir Ir Ir Ir Ir Ir Ir Ir Ir Ir Ir Ir Ir Ir Ir Ir Ir Ir Ir Ir Ir Ir Ir Ir Ir Ir Ir Ir Ir Ir Ir Ir Ir Ir Ir Ir Ir Ir Ir Ir Ir Ir Ir Ir Ir Ir Ir Ir Ir Ir Ir Ir Ir Ir Ir Ir Ir Ir Ir Ir Ir Ir Ir Ir Ir Ir Ir Ir Ir Ir Ir Ir Ir Ir Ir Ir Ir Ir Ir Ir O", "lowest_form_A": [[0.68, 1.18, 0.0], [3.4, 1.18, 0.0], [4.76, 3.53, 0.0], [4.76, -1.18, 0.0], [6.12, 1.18, 0.0], [7.48, 3.53, 0.0], [7.48, -1.18, 0.0], [8.84, 1.18, 0.0], [10.2, 3.53, 0.0], [10.2, -1.18, 0.0], [11.56, 1.18, 0.0], [14.27, 1.18, 0.0], [2.04, 0.39, 2.22], [2.04, 1.96, 4.42], [0.68, 1.18, 6.66], [2.04, 0.39, 8.87], [2.26, 2.09, 11.01], [0.68, 1.18, 13.63], [2.07, 1.98, 15.63], [2.05, 0.39, 17.79], [0.68, 1.18, 20.0], [2.04, 1.96, 22.22], [2.04, 0.39, 24.42], [4.76, 0.39, 2.22], [4.76, 1.96, 4.43], [3.4, 1.18, 6.64], [4.75, 0.39, 8.86], [4.81, 1.97, 11.08], [3.39, 1.18, 13.33], [4.76, 1.96, 15.57], [4.76, 0.39, 17.78], [3.4, 1.18, 20.0], [4.76, 1.96, 22.22], [4.76, 0.39, 24.42], [6.12, 2.75, 2.22], [6.12, 4.32, 4.42], [4.77, 3.54, 6.63], [6.12, 2.75, 8.86], [6.13, 4.32, 11.09], [4.77, 3.54, 13.33], [6.12, 4.32, 15.57], [6.12, 2.75, 17.78], [4.77, 3.54, 20.01], [6.12, 4.32, 22.22], [6.12, 2.75, 24.42], [6.12, -1.96, 2.22], [6.12, -0.39, 4.43], [4.75, -1.17, 6.63], [6.09, -1.94, 8.82], [6.09, -0.35, 11.08], [4.75, -1.17, 13.33], [6.12, -0.39, 15.57], [6.11, -1.96, 17.8], [4.75, -1.17, 20.01], [6.12, -0.39, 22.22], [6.12, -1.96, 24.42], [7.48, 0.39, 2.22], [7.48, 1.96, 4.43], [6.12, 1.18, 6.64], [7.48, 0.39, 8.86], [7.46, 1.92, 11.08], [6.12, 1.18, 13.33], [7.47, 1.96, 15.57], [7.48, 0.4, 17.78], [6.12, 1.18, 20.0], [7.48, 1.96, 22.22], [7.48, 0.39, 24.42], [8.84, 2.75, 2.22], [8.84, 4.32, 4.42], [7.48, 3.53, 6.64], [8.84, 2.71, 8.82], [8.84, 4.06, 11.01], [7.49, 3.54, 13.34], [8.84, 4.28, 15.63], [8.84, 2.73, 17.8], [7.48, 3.53, 20.0], [8.84, 4.32, 22.22], [8.84, 2.75, 24.42], [8.84, -1.96, 2.22], [8.84, -0.4, 4.42], [7.47, -1.18, 6.64], [8.84, -1.96, 8.87], [8.84, -0.41, 11.09], [7.48, -1.19, 13.34], [8.84, -0.39, 15.57], [8.84, -1.96, 17.79], [7.48, -1.18, 20.0], [8.84, -0.39, 22.22], [8.84, -1.96, 24.42], [10.2, 0.39, 2.22], [10.2, 1.96, 4.43], [8.84, 1.17, 6.63], [10.2, 0.39, 8.86], [10.22, 1.92, 11.08], [8.84, 1.17, 13.33], [10.2, 1.96, 15.57], [10.2, 0.4, 17.78], [8.84, 1.17, 20.01], [10.2, 1.96, 22.22], [10.2, 0.39, 24.42], [11.56, 2.75, 2.22], [11.55, 4.32, 4.42], [10.2, 3.53, 6.64], [11.55, 2.75, 8.86], [11.54, 4.32, 11.09], [10.19, 3.54, 13.33], [11.56, 4.32, 15.57], [11.56, 2.75, 17.78], [10.2, 3.53, 20.0], [11.55, 4.32, 22.22], [11.55, 2.75, 24.42], [11.56, -1.96, 2.22], [11.56, -0.39, 4.43], [10.2, -1.18, 6.64], [11.59, -1.94, 8.82], [11.58, -0.35, 11.08], [10.2, -1.19, 13.34], [11.56, -0.39, 15.57], [11.57, -1.96, 17.8], [10.2, -1.18, 20.0], [11.56, -0.39, 22.22], [11.55, -1.96, 24.42], [12.92, 0.39, 2.22], [12.92, 1.96, 4.43], [11.56, 1.18, 6.64], [12.92, 0.4, 8.86], [12.87, 1.97, 11.08], [11.56, 1.18, 13.33], [12.91, 1.96, 15.57], [12.91, 0.39, 17.78], [11.56, 1.18, 20.0], [12.91, 1.96, 22.22], [12.91, 0.39, 24.42], [15.64, 0.39, 2.22], [15.64, 1.96, 4.42], [14.27, 1.18, 6.64], [15.63, 0.39, 8.87], [15.41, 2.09, 11.01], [14.29, 1.18, 13.33], [15.6, 1.98, 15.63], [15.63, 0.39, 17.79], [14.27, 1.18, 20.0], [15.63, 1.96, 22.22], [15.63, 0.39, 24.42], [0.68, 1.18, 11.68]], "top_of_the_easiest_route_A": [[0.68, 1.18, 0.0], [3.4, 1.18, 0.0], [4.76, 3.53, 0.0], [4.76, -1.18, 0.0], [6.12, 1.18, 0.0], [7.48, 3.53, 0.0], [7.48, -1.18, 0.0], [8.84, 1.18, 0.0], [10.2, 3.53, 0.0], [10.2, -1.18, 0.0], [11.56, 1.18, 0.0], [14.27, 1.18, 0.0], [2.04, 0.4, 2.22], [2.04, 1.96, 4.42], [0.68, 1.18, 6.63], [2.04, 0.36, 8.82], [2.03, 1.96, 10.82], [0.6, 1.13, 13.38], [2.04, 1.96, 15.56], [2.03, 0.38, 17.79], [0.68, 1.18, 20.01], [2.04, 1.96, 22.22], [2.04, 0.39, 24.42], [4.76, 0.4, 2.22], [4.76, 1.97, 4.42], [3.41, 1.17, 6.63], [4.77, 0.39, 8.86], [4.84, 1.97, 11.02], [3.52, 0.93, 13.51], [4.76, 1.97, 15.6], [4.75, 0.39, 17.8], [3.39, 1.18, 20.01], [4.75, 1.96, 22.23], [4.75, 0.39, 24.43], [6.12, 2.75, 2.22], [6.13, 4.32, 4.42], [4.77, 3.54, 6.62], [6.14, 2.76, 8.85], [6.13, 4.33, 11.08], [4.84, 3.57, 13.34], [6.11, 4.31, 15.59], [6.12, 2.75, 17.8], [4.75, 3.53, 20.01], [6.11, 4.31, 22.22], [6.11, 2.75, 24.43], [6.12, -1.96, 2.22], [6.12, -0.39, 4.41], [4.76, -1.17, 6.64], [6.12, -1.95, 8.86], [6.13, -0.39, 11.08], [4.78, -1.25, 13.33], [6.11, -0.4, 15.58], [6.11, -1.97, 17.79], [4.75, -1.18, 20.01], [6.11, -0.4, 22.22], [6.11, -1.96, 24.43], [7.48, 0.39, 2.22], [7.48, 1.97, 4.42], [6.13, 1.18, 6.64], [7.49, 0.4, 8.86], [7.5, 1.98, 11.08], [6.13, 1.18, 13.32], [7.46, 1.96, 15.59], [7.45, 0.4, 17.82], [6.1, 1.18, 20.02], [7.47, 1.96, 22.23], [7.47, 0.39, 24.43], [8.84, 2.75, 2.22], [8.84, 4.32, 4.42], [7.48, 3.53, 6.64], [8.85, 2.75, 8.86], [8.86, 4.33, 11.08], [7.47, 3.53, 13.34], [8.83, 4.31, 15.59], [8.83, 2.74, 17.79], [7.48, 3.53, 20.01], [8.83, 4.31, 22.23], [8.83, 2.74, 24.43], [8.84, -1.96, 2.22], [8.84, -0.39, 4.42], [7.47, -1.17, 6.62], [8.81, -1.94, 8.82], [8.88, -0.4, 11.1], [7.46, -1.19, 13.34], [8.79, -0.37, 15.64], [8.83, -1.96, 17.79], [7.47, -1.18, 20.01], [8.83, -0.4, 22.22], [8.83, -1.96, 24.42], [10.2, 0.39, 2.22], [10.2, 1.96, 4.41], [8.84, 1.18, 6.64], [10.2, 0.4, 8.86], [10.21, 1.97, 11.08], [8.79, 1.23, 13.33], [10.19, 1.95, 15.58], [10.19, 0.39, 17.8], [8.83, 1.17, 20.01], [10.19, 1.96, 22.22], [10.19, 0.39, 24.43], [11.56, 2.75, 2.22], [11.56, 4.32, 4.42], [10.2, 3.52, 6.62], [11.57, 2.75, 8.86], [11.57, 4.35, 11.1], [10.18, 3.52, 13.34], [11.55, 4.27, 15.64], [11.55, 2.72, 17.82], [10.19, 3.53, 20.01], [11.55, 4.31, 22.22], [11.55, 2.74, 24.43], [11.56, -1.96, 2.22], [11.56, -0.39, 4.42], [10.2, -1.17, 6.63], [11.59, -1.94, 8.81], [11.6, -0.32, 11.01], [10.04, -0.96, 13.51], [11.57, -0.4, 15.59], [11.55, -1.97, 17.78], [10.19, -1.18, 20.01], [11.55, -0.4, 22.23], [11.55, -1.96, 24.43], [12.92, 0.39, 2.22], [12.92, 1.96, 4.42], [11.56, 1.18, 6.64], [12.93, 0.41, 8.85], [12.94, 1.98, 11.08], [11.57, 1.18, 13.32], [12.91, 1.95, 15.59], [12.91, 0.39, 17.8], [11.55, 1.16, 20.02], [12.91, 1.96, 22.23], [12.91, 0.39, 24.43], [15.64, 0.4, 2.22], [15.64, 1.97, 4.42], [14.28, 1.18, 6.64], [15.64, 0.4, 8.87], [15.66, 1.98, 11.08], [14.27, 1.17, 13.34], [15.62, 1.96, 15.59], [15.63, 0.39, 17.79], [14.27, 1.18, 20.01], [15.63, 1.96, 22.23], [15.63, 0.39, 24.43], [2.73, 2.36, 12.56]]}, "run_times": ["search for forms and paths on the learned potential PET-MAD, 14 runs (108 to 145 atoms): 2 to 620 s each on 8 vCPUs (AMD EPYC, Intel Xeon).", "search for forms and paths on the learned potential PET-MAD, 2 runs (144 to 145 atoms): 3 to 1,395 s each on 16 vCPUs (AMD EPYC).", "r²SCAN relaxations of forms, paths and saddles in the DFT code, 10 runs (144 to 145 atoms): 168 to 1,543 s each on 16 vCPUs (AMD EPYC, Intel Xeon, Intel Xeon 6975P-C).", "r²SCAN single point, with a search for lower electronic states, in the DFT code, 5 runs (109 to 144 atoms): 42 to 72 s each on one H100.", "PBEsol stresses of the perfect crystal, for its lattice, in the DFT code (1 atoms): 5 s on 16 vCPUs (AMD EPYC).", "PBEsol single point, with a search for lower electronic states, in the DFT code, 3 runs (108 to 144 atoms): 28 to 37 s each on one H100.", "PBEsol single point, with a search for lower electronic states, in the DFT code, 5 runs (109 to 145 atoms): 147 to 945 s each on 16 vCPUs (AMD EPYC, AMD EPYC 9755, Intel Xeon).", "RPBE stresses of the perfect crystal, for its lattice, in the DFT code (1 atoms): 5 s on 16 vCPUs (AMD EPYC).", "RPBE single point, with a search for lower electronic states, in the DFT code, 3 runs (108 to 144 atoms): 30 to 37 s each on one H100.", "RPBE single point, with a search for lower electronic states, in the DFT code, 5 runs (109 to 145 atoms): 209 to 4,009 s each on 16 vCPUs (AMD EPYC 9755, Intel Xeon).", "r²SCAN single point, with a search for lower electronic states, in the DFT code, 7 runs (108 to 145 atoms): 643 to 3,609 s each on 16 vCPUs (Intel Xeon, Intel Xeon 6975P-C).", "r²SCAN single point, with a search for lower electronic states, in the DFT code, 2 runs (108 to 144 atoms): 49 to 61 s each on one H200.", "r²SCAN relaxations of forms, paths and saddles in the DFT code, 5 runs (108 to 109 atoms): 278 to 2,405 s each on 8 vCPUs (AMD EPYC, Intel Xeon).", "PBEsol single point, with a search for lower electronic states, in the DFT code (108 atoms): 22 s on one H200.", "RPBE single point, with a search for lower electronic states, in the DFT code (108 atoms): 22 s on one H200."]}